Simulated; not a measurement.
{"material": "P4₂/mnm GeO₂(110) on Pm-3m RbAu(110)", "family": "junctions of semiconductors and insulators", "design": {"substrate": "RbAu", "film": "GeO2", "fit": 1}, "method": "One abrupt interface between two stoichiometric slabs in vacuum, at 0 K, with the film strained to the substrate. Indices are on the axes of each space group's standard setting. Each crystal was relaxed beforehand in r²SCAN+rVV10 in VASP. The learned potential PET-MAD ranked its faces and endings, and with D3 chose the arrangement, and but for magnetic metals and some other magnets set the film's thinning and inner displacements and each slab's far face, which DFT holds as they are. r²SCAN+rVV10 in our DFT code (PAW, 480 eV, dipole correction) relaxed up to 6 Å on each side of the interface, and the same atoms of each slab alone, for up to three pairs of endings. The values are those of the pair with the highest work of separation less the cost of its two cuts, which is the potential's less what the bare slabs gain in DFT. Band edges are those of the unstrained bulk crystals in HSE06, plus any spin–orbit shift from r²SCAN in VASP, lined up by the atoms' potentials in each slab's middle, and followed to the interface along any field there.", "check_against_measurements": {"summary": "The valence offsets were compared with published measurements on 103 pairs, whatever face was measured, and the conduction offsets on 40, many of them derived from measured gaps. They were 0.91 and 0.93 eV off (root mean square). Half of the valence offsets were within 0.38 eV, but 19 missed by over 1 eV, and the worst by 3.9 eV. Sorted afterwards, those with a face that is said to be made neutral by a partly filled plane, or with a warning of a field, did no better than predicting no change, and those with a gap of over 6 eV were about 1.2 eV off. The work and the dipole are unchecked. About a fifth of the library was added after this comparison: most of its magnets, ordered alloys and semimetals, every crystal of over 24 atoms, and those with Pr, Nd or a noble gas.", "properties": {"valence offset": {"bar": "missed, with a mean error in a change of 0.92 eV, against a bar of 0.35 and 1.76 for predicting no change", "least_change_taken_as_resolved": "0.95 eV"}, "conduction offset": {"bar": "missed, with a mean error in a change of 0.70 eV, against a bar of 0.35 and 1.42 for predicting no change", "least_change_taken_as_resolved": "0.95 eV"}}}, "warnings": ["Nothing tests how far the two crystals would react in time, or whether this interface could be grown. Other faces, endings or oxygen contents can give very different values."], "caution": "Some of these results are doubtful; see the notes after them.", "substrate": {"formula": "RbAu", "space_group": "Pm-3m", "lattice_lengths_A": [4.047, 4.047, 4.047], "face": "(110)", "cells_in_the_ending": 1, "outer_planes_before_relaxing": "RbAu, RbAu at 2.9 Å", "on_the_relaxed_bare_face": "each element's outermost atom lies at a depth of 0.0 Å for Rb and 0.2 Å for Au", "hse06_gap_eV": 0.18, "r2scan_rvv10_gap_without_spin_orbit_coupling_eV": 0.38, "spin_orbit_coupling_included": true, "bare_ionisation_energy_eV": 2.87, "bare_electron_affinity_eV": 2.69}, "film": {"formula": "GeO2", "space_group": "P4_2/mnm", "lattice_lengths_A": [4.4, 4.4, 2.875], "face": "(110)", "cells_in_the_ending": 1, "outer_planes_before_relaxing": "O, Ge₂O₂ at 1.2 Å, O at 2.4 Å", "on_the_relaxed_bare_face": "each element's outermost atom lies at a depth of 0.0 Å for O and 1.1 Å for Ge", "note": "The lattice lengths are the unstrained crystal's, and the bare levels the strained film's.", "hse06_gap_eV": 3.75, "r2scan_rvv10_gap_without_spin_orbit_coupling_eV": 2.51, "spin_orbit_coupling_included": true, "bare_ionisation_energy_eV": 9.47, "bare_electron_affinity_eV": 5.72}, "fit": "4 cells of GeO₂(110) on 3 of RbAu(110), with [001] along [1-10], in 69.5 Å² and 192 atoms; the film is strained by −0.5% and −2.5% in the plane and +0.3% along its normal", "values": {"valence_offset_eV": -4.07, "conduction_offset_eV": -0.5, "work_of_separation_J_per_m2": 0.59, "shortest_distance_across_A": 2.75, "interface_dipole_eV": 2.53, "alignment": "a broken gap (type III), with the lower conduction edge in GeO₂ and the higher valence edge in RbAu"}, "standard_errors": {"valence_offset_eV": 0.2, "conduction_offset_eV": 0.2, "interface_dipole_eV": 0.2}, "definitions": {"valence_offset_eV": "The film's valence edge less the substrate's.", "conduction_offset_eV": "The film's conduction edge less the substrate's.", "work_of_separation_J_per_m2": "The energy to part the interface into two relaxed slabs, with the film still strained.", "shortest_distance_across_A": "The shortest distance between an atom of the substrate and one of the film.", "interface_dipole_eV": "How far joining raises the film's levels against the substrate's, from where a common vacuum level puts them.", "standard_errors": "Rough allowances for tied endings, a field in a slab, charge in r²SCAN's bands or a semimetal's gap on the k-mesh. They aren't statistical, and leave out the method's own error."}, "search": ["the learned potential PET-MAD, with D3's dispersion, relaxed 32 placings, and has a work of separation of 0.86 J/m² for this one", "RbAu ends, before relaxing and in one cell of its face, in RbAu, RbAu at 2.9 Å", "GeO₂ ends, before relaxing and in one cell of its face, in O, Ge₂O₂ at 1.2 Å, O at 2.4 Å"], "other_endings": [], "bonding": "shortest distance across 2.75 Å (O–Rb, the film's atom first); contacts within 1.17 times their covalent radii and 0.7 Å of both atoms' shortest: O–Rb 8.6 per nm² at 2.75–3.08 Å, Ge–Rb 1.4 per nm² at 3.45 Å", "structure": {"cell_A": [[0.0, 5.723, 0.0], [-12.14, 0.0, 0.0], [0.0, 0.0, 56.0]], "symbols": "Rb Au Rb Au Rb Au Rb Au Rb Au Rb Au Rb Au Rb Au Rb Au Rb Au Rb Au Rb Au Rb Au Rb Au Rb Au Rb Au Rb Au Rb Au Rb Au Rb Au Rb Au Rb Au Rb Au Rb Au O Ge Ge O O O O Ge Ge O O O O Ge Ge O O O O Ge Ge O O O O Ge Ge O O O O Ge Ge O O O O Ge Ge O O O O Ge Ge O O O O Ge Ge O O O O Ge Ge O O O O Ge Ge O O O O Ge Ge O O O O Ge Ge O O O O Ge Ge O O O O Ge Ge O O O O Ge Ge O O O O Ge Ge O O O O Ge Ge O O O O Ge Ge O O O O Ge Ge O O O O Ge Ge O O O O Ge Ge O O O O Ge Ge O O O O Ge Ge O O O", "substrate_atoms": 48, "positions_from_the_learned_potential_A": [[-8.1, 2.87, 7.49], [-6.08, 0.01, 7.68], [-8.1, 0.0, 10.43], [-6.07, 2.87, 10.35], [-8.09, 2.86, 13.23], [-6.07, 0.0, 13.23], [-8.09, 0.0, 16.09], [-6.07, 2.86, 16.09], [-8.09, 2.86, 18.95], [-6.07, 0.0, 18.95], [-8.09, 0.0, 21.81], [-6.07, 2.86, 21.81], [-8.18, 2.98, 24.69], [-6.43, 0.16, 24.66], [-8.13, 0.69, 28.03], [-5.05, 4.92, 26.69], [-4.05, 2.87, 7.49], [-2.03, 0.01, 7.68], [-4.05, 0.0, 10.43], [-2.03, 2.87, 10.35], [-4.05, 2.86, 13.23], [-2.02, 0.0, 13.23], [-4.05, 0.0, 16.09], [-2.02, 2.86, 16.09], [-4.05, 2.86, 18.95], [-2.02, 0.0, 18.95], [-4.05, 0.0, 21.81], [-2.02, 2.86, 21.81], [-4.04, 2.66, 24.51], [-1.78, 0.09, 24.66], [-3.69, 1.78, 28.57], [-2.48, 4.41, 26.89], [-0.0, 2.87, 7.49], [-10.12, 0.01, 7.68], [-0.0, 0.0, 10.43], [-10.12, 2.87, 10.35], [0.0, 2.86, 13.23], [-10.12, 0.0, 13.23], [0.0, 0.0, 16.09], [-10.12, 2.86, 16.09], [0.0, 2.86, 18.95], [-10.12, 0.0, 18.95], [0.0, 0.0, 21.81], [-10.12, 2.86, 21.81], [-12.09, 2.95, 24.6], [-10.14, 0.04, 24.93], [-0.04, 0.75, 27.99], [-10.23, 3.73, 27.14], [-4.2, 2.19, 48.51], [-1.16, 2.18, 47.09], [-4.19, 3.62, 47.43], [-2.29, 3.62, 47.4], [-0.03, 3.62, 47.39], [-4.19, 2.18, 46.05], [-1.16, 2.18, 45.3], [-4.19, 2.18, 44.18], [-1.16, 3.61, 44.05], [-11.46, 3.61, 44.12], [-3.0, 3.62, 44.11], [-1.16, 2.18, 42.9], [-4.19, 2.18, 42.21], [-1.16, 2.18, 40.99], [-4.19, 3.62, 40.99], [-2.34, 3.61, 40.99], [-12.11, 3.62, 40.99], [-4.19, 2.18, 39.77], [-1.16, 2.18, 39.09], [-4.19, 2.18, 37.87], [-1.16, 3.62, 37.87], [-11.44, 3.61, 37.87], [-3.01, 3.62, 37.87], [-1.16, 2.18, 36.65], [-4.19, 2.18, 35.97], [-1.16, 2.18, 34.73], [-4.2, 3.62, 34.84], [-2.36, 3.61, 34.72], [-12.11, 3.61, 34.73], [-4.21, 2.19, 33.58], [-1.15, 2.19, 32.79], [-4.2, 2.19, 31.83], [-1.15, 3.62, 31.43], [-11.39, 3.61, 31.43], [-3.06, 3.61, 31.44], [-1.19, 2.16, 30.31], [-10.26, 2.19, 48.51], [-7.23, 2.18, 47.09], [-10.26, 3.62, 47.43], [-8.36, 3.62, 47.4], [-6.1, 3.62, 47.39], [-10.26, 2.18, 46.05], [-7.23, 2.18, 45.3], [-10.26, 2.18, 44.18], [-7.23, 3.61, 44.05], [-5.39, 3.61, 44.12], [-9.07, 3.62, 44.11], [-7.23, 2.18, 42.9], [-10.26, 2.18, 42.21], [-7.23, 2.18, 40.99], [-10.26, 3.62, 40.99], [-8.41, 3.61, 40.99], [-6.04, 3.62, 40.99], [-10.26, 2.18, 39.77], [-7.23, 2.18, 39.09], [-10.26, 2.18, 37.87], [-7.23, 3.62, 37.87], [-5.38, 3.61, 37.87], [-9.08, 3.62, 37.87], [-7.23, 2.18, 36.65], [-10.26, 2.18, 35.97], [-7.23, 2.18, 34.73], [-10.27, 3.61, 34.83], [-8.43, 3.61, 34.71], [-6.03, 3.62, 34.73], [-10.28, 2.18, 33.56], [-7.2, 2.19, 32.79], [-10.25, 2.19, 31.8], [-7.23, 3.62, 31.44], [-5.32, 3.61, 31.42], [-9.12, 3.62, 31.48], [-7.24, 2.17, 30.34], [-4.2, 5.05, 48.51], [-1.16, 5.05, 47.09], [-4.19, 0.75, 47.43], [-2.29, 0.75, 47.4], [-0.03, 0.75, 47.39], [-4.19, 5.04, 46.05], [-1.16, 5.05, 45.3], [-4.19, 5.05, 44.18], [-1.16, 0.75, 44.05], [-11.46, 0.75, 44.12], [-3.0, 0.75, 44.11], [-1.16, 5.05, 42.9], [-4.19, 5.05, 42.21], [-1.16, 5.05, 40.99], [-4.19, 0.75, 40.99], [-2.34, 0.75, 40.99], [-12.11, 0.76, 40.99], [-4.19, 5.05, 39.77], [-1.16, 5.05, 39.09], [-4.19, 5.05, 37.87], [-1.16, 0.75, 37.87], [-11.44, 0.75, 37.87], [-3.01, 0.76, 37.87], [-1.16, 5.05, 36.65], [-4.19, 5.05, 35.97], [-1.16, 5.04, 34.73], [-4.2, 0.75, 34.84], [-2.36, 0.75, 34.71], [-12.11, 0.75, 34.72], [-4.2, 5.04, 33.56], [-1.14, 5.04, 32.79], [-4.19, 5.04, 31.8], [-1.15, 0.75, 31.5], [-11.39, 0.76, 31.41], [-3.06, 0.76, 31.45], [-1.16, 5.07, 30.33], [-10.26, 5.05, 48.51], [-7.23, 5.05, 47.09], [-10.26, 0.75, 47.43], [-8.36, 0.75, 47.4], [-6.1, 0.75, 47.39], [-10.26, 5.04, 46.05], [-7.23, 5.05, 45.3], [-10.26, 5.05, 44.18], [-7.23, 0.75, 44.05], [-5.39, 0.75, 44.12], [-9.07, 0.75, 44.11], [-7.23, 5.05, 42.9], [-10.26, 5.05, 42.21], [-7.23, 5.05, 40.99], [-10.26, 0.75, 40.99], [-8.41, 0.75, 40.99], [-6.04, 0.76, 40.99], [-10.26, 5.05, 39.77], [-7.23, 5.05, 39.09], [-10.26, 5.05, 37.87], [-7.23, 0.75, 37.87], [-5.38, 0.75, 37.87], [-9.08, 0.76, 37.87], [-7.23, 5.05, 36.65], [-10.26, 5.05, 35.97], [-7.23, 5.05, 34.73], [-10.27, 0.75, 34.84], [-8.43, 0.76, 34.71], [-6.03, 0.76, 34.72], [-10.28, 5.05, 33.56], [-7.21, 5.04, 32.8], [-10.26, 5.04, 31.8], [-7.22, 0.75, 31.5], [-5.31, 0.75, 31.41], [-9.13, 0.75, 31.46], [-7.25, 5.06, 30.34]], "relaxed_positions_A": [[-8.1, 2.87, 7.49], [-6.08, 0.01, 7.68], [-8.1, 0.0, 10.43], [-6.07, 2.87, 10.35], [-8.09, 2.86, 13.23], [-6.07, 0.0, 13.23], [-8.09, 0.0, 16.09], [-6.07, 2.86, 16.09], [-8.09, 2.86, 18.95], [-6.07, 0.0, 18.95], [-8.09, 0.0, 21.81], [-6.07, 2.86, 21.81], [-8.1, 2.93, 24.72], [-6.26, 0.03, 24.74], [-7.89, 0.66, 27.96], [-4.95, 4.76, 26.88], [-4.05, 2.87, 7.49], [-2.03, 0.01, 7.68], [-4.05, 0.0, 10.43], [-2.03, 2.87, 10.35], [-4.05, 2.86, 13.23], [-2.02, 0.0, 13.23], [-4.05, 0.0, 16.09], [-2.02, 2.86, 16.09], [-4.05, 2.86, 18.95], [-2.02, 0.0, 18.95], [-4.05, 0.0, 21.81], [-2.02, 2.86, 21.81], [-4.06, 2.74, 24.49], [-1.84, 0.16, 24.81], [-3.46, 1.54, 28.44], [-2.32, 4.23, 26.93], [-0.0, 2.87, 7.49], [-10.12, 0.01, 7.68], [-0.0, 0.0, 10.43], [-10.12, 2.87, 10.35], [0.0, 2.86, 13.23], [-10.12, 0.0, 13.23], [0.0, 0.0, 16.09], [-10.12, 2.86, 16.09], [0.0, 2.86, 18.95], [-10.12, 0.0, 18.95], [0.0, 0.0, 21.81], [-10.12, 2.86, 21.81], [-12.03, 2.97, 24.68], [-9.96, -0.01, 25.17], [0.13, 0.71, 28.07], [-10.09, 3.69, 27.36], [-4.21, 2.18, 48.45], [-1.18, 2.18, 47.03], [-4.21, 3.61, 47.38], [-2.31, 3.61, 47.34], [-0.05, 3.61, 47.34], [-4.21, 2.18, 46.0], [-1.18, 2.18, 45.25], [-4.21, 2.18, 44.12], [-1.18, 3.61, 44.0], [-11.48, 3.61, 44.06], [-3.01, 3.61, 44.06], [-1.17, 2.18, 42.84], [-4.21, 2.18, 42.16], [-1.17, 2.18, 40.94], [-4.21, 3.61, 40.94], [-2.36, 3.61, 40.94], [-12.13, 3.62, 40.94], [-4.21, 2.18, 39.72], [-1.18, 2.18, 39.04], [-4.21, 2.18, 37.82], [-1.17, 3.61, 37.82], [-11.46, 3.61, 37.82], [-3.03, 3.62, 37.82], [-1.17, 2.18, 36.6], [-4.21, 2.18, 35.92], [-1.17, 2.18, 34.63], [-4.21, 3.62, 34.76], [-2.37, 3.61, 34.68], [-12.12, 3.61, 34.68], [-4.2, 2.18, 33.52], [-1.18, 2.18, 32.73], [-4.22, 2.19, 31.75], [-1.18, 3.62, 31.34], [-11.43, 3.61, 31.4], [-3.07, 3.61, 31.39], [-1.19, 2.16, 30.25], [-10.28, 2.18, 48.45], [-7.25, 2.18, 47.03], [-10.28, 3.61, 47.38], [-8.37, 3.61, 47.34], [-6.12, 3.61, 47.34], [-10.28, 2.18, 46.0], [-7.25, 2.18, 45.25], [-10.28, 2.18, 44.12], [-7.24, 3.61, 44.0], [-5.41, 3.61, 44.06], [-9.08, 3.61, 44.06], [-7.24, 2.18, 42.84], [-10.28, 2.18, 42.16], [-7.24, 2.18, 40.94], [-10.28, 3.61, 40.94], [-8.43, 3.61, 40.94], [-6.06, 3.62, 40.94], [-10.28, 2.18, 39.72], [-7.25, 2.18, 39.04], [-10.28, 2.18, 37.82], [-7.24, 3.61, 37.82], [-5.39, 3.61, 37.82], [-9.1, 3.62, 37.82], [-7.24, 2.18, 36.6], [-10.28, 2.18, 35.92], [-7.25, 2.18, 34.64], [-10.28, 3.61, 34.75], [-8.44, 3.62, 34.68], [-6.05, 3.61, 34.68], [-10.29, 2.18, 33.5], [-7.25, 2.18, 32.75], [-10.28, 2.18, 31.7], [-7.25, 3.61, 31.36], [-5.36, 3.61, 31.44], [-9.13, 3.61, 31.43], [-7.24, 2.16, 30.28], [-4.21, 5.04, 48.45], [-1.18, 5.04, 47.03], [-4.21, 0.75, 47.38], [-2.31, 0.75, 47.34], [-0.05, 0.75, 47.34], [-4.21, 5.04, 46.0], [-1.18, 5.04, 45.25], [-4.21, 5.04, 44.12], [-1.18, 0.75, 44.0], [-11.48, 0.75, 44.06], [-3.01, 0.75, 44.06], [-1.17, 5.04, 42.84], [-4.21, 5.04, 42.16], [-1.17, 5.04, 40.94], [-4.21, 0.75, 40.94], [-2.36, 0.75, 40.94], [-12.13, 0.76, 40.94], [-4.21, 5.04, 39.72], [-1.18, 5.04, 39.04], [-4.21, 5.04, 37.82], [-1.17, 0.75, 37.82], [-11.46, 0.75, 37.82], [-3.03, 0.76, 37.82], [-1.17, 5.04, 36.6], [-4.21, 5.04, 35.92], [-1.17, 5.04, 34.63], [-4.21, 0.75, 34.76], [-2.37, 0.75, 34.68], [-12.12, 0.75, 34.68], [-4.2, 5.04, 33.5], [-1.18, 5.04, 32.74], [-4.22, 5.04, 31.7], [-1.18, 0.75, 31.43], [-11.43, 0.75, 31.37], [-3.08, 0.76, 31.4], [-1.19, 5.07, 30.26], [-10.28, 5.04, 48.45], [-7.25, 5.04, 47.03], [-10.28, 0.75, 47.38], [-8.37, 0.75, 47.34], [-6.12, 0.75, 47.34], [-10.28, 5.04, 46.0], [-7.25, 5.04, 45.25], [-10.28, 5.04, 44.12], [-7.24, 0.75, 44.0], [-5.41, 0.75, 44.06], [-9.08, 0.75, 44.06], [-7.24, 5.04, 42.84], [-10.28, 5.04, 42.16], [-7.24, 5.04, 40.94], [-10.28, 0.75, 40.94], [-8.43, 0.75, 40.94], [-6.06, 0.76, 40.94], [-10.28, 5.04, 39.72], [-7.25, 5.04, 39.04], [-10.28, 5.04, 37.82], [-7.24, 0.75, 37.82], [-5.39, 0.75, 37.82], [-9.1, 0.76, 37.82], [-7.24, 5.04, 36.6], [-10.28, 5.04, 35.92], [-7.24, 5.04, 34.64], [-10.28, 0.75, 34.75], [-8.44, 0.75, 34.69], [-6.05, 0.75, 34.69], [-10.28, 5.05, 33.5], [-7.25, 5.04, 32.75], [-10.28, 5.04, 31.7], [-7.24, 0.75, 31.43], [-5.35, 0.76, 31.42], [-9.14, 0.75, 31.39], [-7.24, 5.06, 30.28]], "largest_force_eV_per_A": 0.077}, "notes_on_the_results": {"warnings": ["In r²SCAN's narrower gaps the two crystals' bands overlap, so charge that passes between them may make the offsets too small.", "The joined cell has rearranged, moving an atom of Au in RbAu by 2.3 Å, and another search could end elsewhere."]}, "run_times": ["structure search with the learned potential PET-MAD and D3 (192 atoms): 723 s on 16 vCPUs (AMD EPYC).", "r²SCAN+rVV10 potentials and edges of a bulk crystal in our DFT code, 2 runs (2 to 6 atoms): 3 to 4 s each on 16 vCPUs (AMD EPYC).", "HSE06 band edges of a bulk crystal in our DFT code, 2 runs (2 to 6 atoms): 4 to 5 s each on 16 vCPUs (AMD EPYC).", "r²SCAN+rVV10 relaxation of a slab in our DFT code, 3 runs (48 to 192 atoms): 27 to 1,286 s each on 16 vCPUs (AMD EPYC, Intel Xeon).", "r²SCAN+rVV10 single point of a slab in our DFT code, 3 runs (48 to 192 atoms): 18 to 275 s each on 16 vCPUs (AMD EPYC, Intel Xeon)."]}